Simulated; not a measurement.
{"material": "Ccce AuSn₄(001) on P-3m1 SbTe(0001)", "family": "metals on semiconductors and insulators", "design": {"substrate": "SbTe", "film": "AuSn4", "fit": 1}, "method": "Our DFT code. r²SCAN+rVV10 with PAW at 480 eV and a dipole correction, on two stoichiometric slabs that meet at one interface, in vacuum. A metal's slab is about 12 Å thick, and another's about 18 to 22 Å, or less in the densest crystals. The learned potential PET-MAD, with D3, thins the strained film, relaxes each slab's far face, and searches the placings of a few stored endings. It moves a magnetic metal, and some other magnets, only as a whole, and those thin as a usual metal does. For up to three pairs of endings, DFT then relaxes up to 6 Å on each side of the interface, with the rest of the film rigid, and the same atoms of each slab alone. The values are those of the pair with the highest work of separation less the cost of its two cuts, which is the potential's less what the bare slabs gain in DFT. Band edges are the unstrained bulk crystals' in HSE06, plus spin–orbit shifts from r²SCAN in VASP where an element is as heavy as Cu (in a magnet, only with Se, Br, Te or I). They are lined up by the atoms' potentials in each slab's middle, and followed to the interface along any field there. Where a metal's carriers enter r²SCAN's own bands, they are read just behind the relaxed atoms. The crystals were relaxed once beforehand in VASP's r²SCAN+rVV10, and PET-MAD ranked their faces.", "check_against_measurements": {"summary": "The barriers were compared with published measurements on 249 pairs, whatever face was measured and with a pair's two barriers related by its measured gap, and were 0.45 eV off for electrons and 0.53 for holes (root mean square), with the largest misses on wide gaps. Their differences between two substrates under one metal beat predicting none, though for electrons only narrowly without the gaps of over 5 eV, but those between two metals on one substrate didn't: they were 0.44 eV off against 0.38, though 70% of those measured at 0.2 eV or more had the right sign. The works were compared with those of 62 pairs, mostly from liquid drops on ceramics or glass and then raised by 28% (the median by which the solid metals' calculated surface energies exceed their liquids' measured surface tensions), and were 0.76 J/m² too high on average, most of all on nitrides, SiC and diamond, and their differences were worse than predicting none (1.04 against 0.54 J/m²). The dipole is unchecked. Where two metals' barriers were calculated to differ by 0.65 eV or more, the measured difference was typically a third of that, so a ranking of metals is the calculation's, and may not hold in real contacts. The 25 electron barriers that were calculated at 0.6 eV or less, with 1.5 eV or more for holes, were 0.5 eV too low on average. About a fifth of the library was added after this comparison: most of its magnets, ordered alloys and semimetals, every crystal of over 24 atoms, and those with Pr, Nd or a noble gas. Eleven electron barriers with those metals, seven of them Cr's, were then 0.77 eV off, or 0.43 without Cr on BN, which was 2.2 eV too low. Three more were stopped unfinished.", "properties": {"electron barrier": {"bar": "missed, with an error in a change of substrate of 0.63 eV, against a bar of 0.40 and 1.31 for predicting no change", "least_change_taken_as_resolved": "0.65 eV"}, "hole barrier": {"bar": "missed, with an error in a change of substrate of 0.80 eV, against a bar of 0.40 and 1.71 for predicting no change", "least_change_taken_as_resolved": "0.8 eV"}}, "failed": {"a barrier's change between two metals on one substrate": "an error of 0.44 eV, against a bar of 0.40 and 0.38 for predicting no change", "work of separation": "an error in a change of 1.04 J/m², against a bar of 0.45 and 0.54 for predicting no change"}}, "known_limit": "Against measurements of liquid metals on crystals with a gap, this method's works of separation did worse than predicting no change. They are those of ideal, clean faces, and can be many times the measured ones, above all on diamond, SiC and nitrides.", "no_result": "The band edges of bulk SbTe couldn't be calculated, so no DFT was run on the interface. The electrons did not reach self-consistency.", "run_times": ["structure search with the learned potential PET-MAD and D3 (144 atoms): 161 s on 16 vCPUs (AMD EPYC).", "r²SCAN+rVV10 potentials and edges of a bulk crystal in our DFT code (12 atoms): 6 s on 16 vCPUs (AMD EPYC).", "HSE06 band edges of a bulk crystal in our DFT code (12 atoms): 38 s on 16 vCPUs (AMD EPYC).", "a step, with no result: 763 s on 16 vCPUs (AMD EPYC)."]}